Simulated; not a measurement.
{"formula": "ZnSb2", "space_group": "P2_1/c", "property": "infrared spectrum", "method": {"name": "r²SCAN+rVV10, from the harmonic vibrations at Γ and the Born charges, with the response to a field in r²SCAN", "program": "dft", "known_error": "In our tests of r²SCAN on 200 measured infrared and Raman lines of 41 crystals, half of the frequencies were within 1.6% and nine in ten within 7%, soft ones worst, but no intensity was compared with a measurement."}, "notes": ["By symmetry, the optical modes are 18Ag + 18Bg, seen in Raman spectra alone; and 17Au + 16Bu, seen in infrared spectra alone.", "Only a few kinds of bond are examined in naming a mode's motion, so it may also stretch others.", "The lines are at their harmonic, transverse frequencies. Stability away from Γ wasn't calculated. Intensities are areas, averaged over directions and for a mole of the formula as it's written. A relative one has the largest as 100, and is null where symmetry forbids the line. Brackets give the direction of the field that is absorbed. Only the main shares of the kinetic energy are given.", "The values leave out spin–orbit coupling.", "The remaining notes are on the crystal's structure and ground state.", "Without spin–orbit coupling, a narrow gap in r²SCAN+rVV10 of a compound of Sb, Te, Hg or Tl can be too wide as well as too narrow."], "caution": "Some of these results are doubtful; see the notes after them.", "values": {"infrared_active_lines": 33, "strongest_line_cm-1": 184, "its_intensity_km_per_mol": 19.3, "total_intensity_km_per_mol": 130, "highest_polar_longitudinal_frequency_cm-1": 222, "lines": [{"frequency_cm-1": 34, "symmetry": "Ag", "relative_intensity": null, "raman_active": true, "kinetic_energy": "Sb 88%"}, {"frequency_cm-1": 37, "symmetry": "Bg", "relative_intensity": null, "raman_active": true, "kinetic_energy": "Sb 82%, Zn 18%"}, {"frequency_cm-1": 42, "symmetry": "Ag", "relative_intensity": null, "raman_active": true, "kinetic_energy": "Sb 67%, Zn 33%"}, {"frequency_cm-1": 43, "symmetry": "Bu (⊥ b)", "relative_intensity": 3, "raman_active": false, "kinetic_energy": "Sb 78%, Zn 22%"}, {"frequency_cm-1": 45, "symmetry": "Ag", "relative_intensity": null, "raman_active": true, "kinetic_energy": "Sb 82%, Zn 18%"}, {"frequency_cm-1": 46, "symmetry": "Bu (⊥ b)", "relative_intensity": 3, "raman_active": false, "kinetic_energy": "Sb 79%, Zn 21%"}, {"frequency_cm-1": 46, "symmetry": "Bg", "relative_intensity": null, "raman_active": true, "kinetic_energy": "Sb 98%"}, {"frequency_cm-1": 50, "symmetry": "Au (∥ b)", "relative_intensity": 0, "raman_active": false, "kinetic_energy": "Sb 89%"}, {"frequency_cm-1": 52, "symmetry": "Bg", "relative_intensity": null, "raman_active": true, "kinetic_energy": "Sb 77%, Zn 23%"}, {"frequency_cm-1": 53, "symmetry": "Ag", "relative_intensity": null, "raman_active": true, "kinetic_energy": "Sb 73%, Zn 27%"}, {"frequency_cm-1": 54, "symmetry": "Bg", "relative_intensity": null, "raman_active": true, "kinetic_energy": "Sb 66%, Zn 34%"}, {"frequency_cm-1": 55, "symmetry": "Au (∥ b)", "relative_intensity": 3, "raman_active": false, "kinetic_energy": "Sb 81%, Zn 19%"}, {"frequency_cm-1": 58, "symmetry": "Au (∥ b)", "relative_intensity": 0, "raman_active": false, "kinetic_energy": "Sb 56%, Zn 44%"}, {"frequency_cm-1": 62, "symmetry": "Bu (⊥ b)", "relative_intensity": 2, "raman_active": false, "kinetic_energy": "Sb 64%, Zn 36%"}, {"frequency_cm-1": 62, "symmetry": "Ag", "relative_intensity": null, "raman_active": true, "kinetic_energy": "Sb 57%, Zn 43%"}, {"frequency_cm-1": 63, "symmetry": "Bg", "relative_intensity": null, "raman_active": true, "kinetic_energy": "Sb 72%, Zn 28%"}, {"frequency_cm-1": 66, "symmetry": "Au (∥ b)", "relative_intensity": 0, "raman_active": false, "kinetic_energy": "Sb 81%, Zn 19%"}, {"frequency_cm-1": 66, "symmetry": "Bg", "relative_intensity": null, "raman_active": true, "kinetic_energy": "Sb 63%, Zn 37%"}, {"frequency_cm-1": 66, "symmetry": "Ag", "relative_intensity": null, "raman_active": true, "kinetic_energy": "Sb 72%, Zn 28%"}, {"frequency_cm-1": 70, "symmetry": "Au (∥ b)", "relative_intensity": 0, "raman_active": false, "kinetic_energy": "Sb 57%, Zn 43%"}, {"frequency_cm-1": 71, "symmetry": "Bu (⊥ b)", "relative_intensity": 2, "raman_active": false, "kinetic_energy": "Sb 67%, Zn 33%"}, {"frequency_cm-1": 75, "symmetry": "Ag", "relative_intensity": null, "raman_active": true, "kinetic_energy": "Sb 63%, Zn 37%"}, {"frequency_cm-1": 101, "symmetry": "Ag", "relative_intensity": null, "raman_active": true, "kinetic_energy": "Sb 78%, Zn 22%"}, {"frequency_cm-1": 102, "symmetry": "Au (∥ b)", "relative_intensity": 6, "raman_active": false, "kinetic_energy": "Sb 80%, Zn 20%"}, {"frequency_cm-1": 114, "symmetry": "Bu (⊥ b)", "relative_intensity": 40, "raman_active": false, "kinetic_energy": "Sb 85%"}, {"frequency_cm-1": 123, "symmetry": "Bg", "relative_intensity": null, "raman_active": true, "kinetic_energy": "Sb 63%, Zn 37%"}, {"frequency_cm-1": 125, "symmetry": "Bg", "relative_intensity": null, "raman_active": true, "kinetic_energy": "Sb 60%, Zn 40%"}, {"frequency_cm-1": 128, "symmetry": "Bu (⊥ b)", "relative_intensity": 3, "raman_active": false, "kinetic_energy": "Sb 65%, Zn 35%"}, {"frequency_cm-1": 131, "symmetry": "Au (∥ b)", "relative_intensity": 7, "raman_active": false, "kinetic_energy": "Sb 63%, Zn 37%"}, {"frequency_cm-1": 143, "symmetry": "Bg", "relative_intensity": null, "raman_active": true, "kinetic_energy": "Sb 64%, Zn 36%"}, {"frequency_cm-1": 147, "symmetry": "Au (∥ b)", "relative_intensity": 81, "raman_active": false, "kinetic_energy": "Zn 59%, Sb 41%"}, {"frequency_cm-1": 149, "symmetry": "Bu (⊥ b)", "relative_intensity": 8, "raman_active": false, "kinetic_energy": "Sb 73%, Zn 27%"}, {"frequency_cm-1": 153, "symmetry": "Ag", "relative_intensity": null, "raman_active": true, "kinetic_energy": "Sb 51%, Zn 49%"}, {"frequency_cm-1": 159, "symmetry": "Bu (⊥ b)", "relative_intensity": 30, "raman_active": false, "kinetic_energy": "Zn 58%, Sb 42%", "motion": "stretches Zn–Sb"}, {"frequency_cm-1": 160, "symmetry": "Ag", "relative_intensity": null, "raman_active": true, "kinetic_energy": "Sb 73%, Zn 27%"}, {"frequency_cm-1": 161, "symmetry": "Bg", "relative_intensity": null, "raman_active": true, "kinetic_energy": "Sb 63%, Zn 37%"}, {"frequency_cm-1": 162, "symmetry": "Au (∥ b)", "relative_intensity": 0, "raman_active": false, "kinetic_energy": "Sb 61%, Zn 39%"}, {"frequency_cm-1": 164, "symmetry": "Bu (⊥ b)", "relative_intensity": 26, "raman_active": false, "kinetic_energy": "Zn 58%, Sb 42%", "motion": "stretches Zn–Sb"}, {"frequency_cm-1": 165, "symmetry": "Ag", "relative_intensity": null, "raman_active": true, "kinetic_energy": "Sb 50%, Zn 50%", "motion": "stretches Zn–Sb"}, {"frequency_cm-1": 170, "symmetry": "Bg", "relative_intensity": null, "raman_active": true, "kinetic_energy": "Sb 73%, Zn 27%", "motion": "stretches Zn–Sb"}, {"frequency_cm-1": 170, "symmetry": "Au (∥ b)", "relative_intensity": 0, "raman_active": false, "kinetic_energy": "Sb 76%, Zn 24%", "motion": "stretches Zn–Sb"}, {"frequency_cm-1": 172, "symmetry": "Bg", "relative_intensity": null, "raman_active": true, "kinetic_energy": "Sb 74%, Zn 26%"}, {"frequency_cm-1": 172, "symmetry": "Au (∥ b)", "relative_intensity": 2, "raman_active": false, "kinetic_energy": "Sb 72%, Zn 28%"}, {"frequency_cm-1": 173, "symmetry": "Bu (⊥ b)", "relative_intensity": 4, "raman_active": false, "kinetic_energy": "Sb 96%"}, {"frequency_cm-1": 175, "symmetry": "Ag", "relative_intensity": null, "raman_active": true, "kinetic_energy": "Sb 99%"}, {"frequency_cm-1": 177, "symmetry": "Au (∥ b)", "relative_intensity": 7, "raman_active": false, "kinetic_energy": "Sb 85%, Zn 15%"}, {"frequency_cm-1": 177, "symmetry": "Bg", "relative_intensity": null, "raman_active": true, "kinetic_energy": "Sb 68%, Zn 32%", "motion": "stretches Zn–Sb"}, {"frequency_cm-1": 178, "symmetry": "Bu (⊥ b)", "relative_intensity": 60, "raman_active": false, "kinetic_energy": "Sb 77%, Zn 23%"}, {"frequency_cm-1": 178, "symmetry": "Bg", "relative_intensity": null, "raman_active": true, "kinetic_energy": "Sb 58%, Zn 42%", "motion": "stretches Zn–Sb"}, {"frequency_cm-1": 179, "symmetry": "Ag", "relative_intensity": null, "raman_active": true, "kinetic_energy": "Sb 64%, Zn 36%", "motion": "stretches Zn–Sb"}, {"frequency_cm-1": 180, "symmetry": "Au (∥ b)", "relative_intensity": 0, "raman_active": false, "kinetic_energy": "Sb 70%, Zn 30%", "motion": "stretches Zn–Sb"}, {"frequency_cm-1": 184, "symmetry": "Ag", "relative_intensity": null, "raman_active": true, "kinetic_energy": "Sb 88%"}, {"frequency_cm-1": 184, "symmetry": "Bu (⊥ b)", "relative_intensity": 100, "raman_active": false, "kinetic_energy": "Zn 59%, Sb 41%", "motion": "stretches Zn–Sb"}, {"frequency_cm-1": 187, "symmetry": "Bg", "relative_intensity": null, "raman_active": true, "kinetic_energy": "Sb 56%, Zn 44%", "motion": "stretches Zn–Sb"}, {"frequency_cm-1": 188, "symmetry": "Bu (⊥ b)", "relative_intensity": 0, "raman_active": false, "kinetic_energy": "Sb 85%, Zn 15%"}, {"frequency_cm-1": 191, "symmetry": "Bu (⊥ b)", "relative_intensity": 4, "raman_active": false, "kinetic_energy": "Sb 51%, Zn 49%", "motion": "stretches Zn–Sb"}, {"frequency_cm-1": 192, "symmetry": "Ag", "relative_intensity": null, "raman_active": true, "kinetic_energy": "Sb 54%, Zn 46%", "motion": "stretches Zn–Sb"}, {"frequency_cm-1": 195, "symmetry": "Au (∥ b)", "relative_intensity": 52, "raman_active": false, "kinetic_energy": "Sb 60%, Zn 40%", "motion": "stretches Zn–Sb"}, {"frequency_cm-1": 196, "symmetry": "Bg", "relative_intensity": null, "raman_active": true, "kinetic_energy": "Sb 58%, Zn 42%", "motion": "stretches Zn–Sb"}, {"frequency_cm-1": 198, "symmetry": "Ag", "relative_intensity": null, "raman_active": true, "kinetic_energy": "Sb 53%, Zn 47%", "motion": "stretches Zn–Sb"}, {"frequency_cm-1": 199, "symmetry": "Au (∥ b)", "relative_intensity": 66, "raman_active": false, "kinetic_energy": "Sb 50%, Zn 50%", "motion": "stretches Zn–Sb"}, {"frequency_cm-1": 200, "symmetry": "Bu (⊥ b)", "relative_intensity": 44, "raman_active": false, "kinetic_energy": "Sb 57%, Zn 43%", "motion": "stretches Zn–Sb"}, {"frequency_cm-1": 201, "symmetry": "Bg", "relative_intensity": null, "raman_active": true, "kinetic_energy": "Sb 57%, Zn 43%", "motion": "stretches Zn–Sb"}, {"frequency_cm-1": 204, "symmetry": "Ag", "relative_intensity": null, "raman_active": true, "kinetic_energy": "Zn 52%, Sb 48%", "motion": "stretches Zn–Sb"}, {"frequency_cm-1": 206, "symmetry": "Au (∥ b)", "relative_intensity": 46, "raman_active": false, "kinetic_energy": "Sb 52%, Zn 48%", "motion": "stretches Zn–Sb"}, {"frequency_cm-1": 207, "symmetry": "Bg", "relative_intensity": null, "raman_active": true, "kinetic_energy": "Zn 52%, Sb 48%", "motion": "stretches Zn–Sb"}, {"frequency_cm-1": 208, "symmetry": "Au (∥ b)", "relative_intensity": 2, "raman_active": false, "kinetic_energy": "Zn 53%, Sb 47%", "motion": "stretches Zn–Sb"}, {"frequency_cm-1": 221, "symmetry": "Bu (⊥ b)", "relative_intensity": 73, "raman_active": false, "kinetic_energy": "Zn 60%, Sb 40%", "motion": "stretches Zn–Sb"}, {"frequency_cm-1": 222, "symmetry": "Ag", "relative_intensity": null, "raman_active": true, "kinetic_energy": "Zn 60%, Sb 40%", "motion": "stretches Zn–Sb"}]}, "structure": {"cell": {"a": 10.102, "b": 8.443, "c": 8.788, "beta": 102.55}, "sites": [["Zn", "4e", 0.0888, 0.2488, 0.397], ["Zn", "4e", 0.3857, 0.5993, 0.7217], ["Sb", "4e", 0.0509, 0.7461, 0.3879], ["Sb", "4e", 0.241, 0.5065, 0.9247], ["Sb", "4e", 0.2441, 0.5024, 0.4458], ["Sb", "4e", 0.398, 0.5849, 0.2235]], "relaxed_in": "r²SCAN+rVV10", "starting_structure": "a guess, made by putting other elements into another crystal's structure, and relaxing or resizing it with learned potentials"}, "ground_state": {"method": "r²SCAN+rVV10", "program": "dft", "energy_above_hull_meV_per_atom": 0, "magnetic_order": "none"}, "notes_on_the_results": {"notes": ["The second strongest line, at 147 cm⁻¹, is 81% as strong as the strongest, so a small error could make them change places.", "The Born charges, as means over directions and each element's atoms, are 1.44 for Zn and −0.72 for Sb. A line's dipole needn't follow from the mean Born charges, since their principal values run from 0.88 to 2.07 for Zn and from −1.17 to −0.20 for Sb."]}, "run_times": {"this_property": ["r²SCAN+rVV10 finite-difference Γ-point phonons with their ground state (24 atoms, 60 k-points): 24 min on 16 vCPUs (Intel Xeon).", "r²SCAN DFPT permittivity and Born charges with their ground state (24 atoms, 60 k-points, further k-points of its own for the field's response): 11 min on 16 vCPUs (AMD EPYC).", "Together these used 9.4 vCPU-hours."]}}